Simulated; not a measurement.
{"subject": "Segregation of B to the Σ5 (210)[001] symmetric tilt boundary of Mo (bcc)", "series": ["Guests at the Σ5 (210)[001] symmetric tilt boundary of Mo (bcc), in which the guest changes", "B at the grain boundaries of Mo (bcc), in which the boundary changes", "B at the Σ5 (210)[001] symmetric tilt boundary of bcc metals, in which the host changes"], "method": "Plane-wave PAW r²SCAN, at a cutoff of 450 eV, with no spin–orbit coupling, zero-point energy or entropy. The periodic cell has 146 sites and one guest for every 0.89 nm² of the boundary, 7.0 Å from its images. Its size is fixed, and its second boundary, whose atoms are held, is 13.1 Å away. The learned potential PET-MAD proposed forms at the boundary from 94 starts. r²SCAN relaxed 7 of those forms, mostly the likeliest to be lowest. The perfect crystal, in a cell of 128 sites, was searched likewise. The starts had the guest both on sites and in holes, and an atom that it replaces goes to the perfect crystal. A guest beside a vacancy wasn't tried, and a large one may lie lower there. Relaxations ran to 0.015 eV/Å, looser than the program's default, on 4 k-points with a Gaussian smearing of 0.25 eV. Each energy is a single point on 24 k-points, at a smearing of 0.15 eV, with a search for lower electronic states, extrapolated to no smearing. In those the program solves a few k-points and interpolates to the rest, which isn't its default, and the search's trials take a coarser mesh. The other cells' meshes are about as dense. The other methods are such single points on r²SCAN's lowest structures, scaled to their own volume of Mo: PBEsol (300 eV, lengths × 0.9932) and RPBE (300 eV, lengths × 1.008). Neighbours are an element's atoms up to 1.25 times as far as its nearest. A segregation energy is a form's energy less that of the guest's lowest form in the perfect crystal, so a negative one means that the boundary binds it. Whether the guest would dissolve or precipitate isn't tested.", "known_errors": "In our tests on 14 cases in metals, twice the area moved the lowest segregation energy by 0.04 eV on average (6% of the mean size, and at most 0.20 eV), and the change in the work of separation by 0.05 eV on average (5% of the mean size, and at most 0.39 eV). Harder searches on other potentials found a form over 0.05 eV lower, in the bulk or at the boundary, in none of 40 random cases, and on the faces in 1 of 40.", "lab_check": "This sort missed its lab check, of segregation energies in metals. Differences between guests' enthalpies in one metal were off by 0.43 eV, or 139% of their measured size. The median of three of our higher-energy boundaries stood for a polycrystal. Ours is the lowest site's energy at 0 K, while a measurement is made hot, and averages over many sites.", "clean_boundary": {"method": "r²SCAN", "crystal": "bcc", "sigma": 5, "disorientation_deg": 36.87, "energy_J_m2": 2.16, "excess_volume_A": 0.24, "work_of_separation_J_m2": 4.6, "roomiest_hole_radius_A": 2.07, "roomiest_hole_radius_in_the_bulk_A": 1.76, "repeat_in_coincidence_cells": 4, "found_by": "A search of 8,089 trials on interatomic potentials, ranked by the learned PET-MAD, varied the grains' slide, the boundary's number of atoms and its repeat, at the crystal's composition. r²SCAN relaxed the lowest candidates, and this is the lowest of those that ended soundly, or the simplest that ties with it. Another form lies within 3% of its energy."}, "in_the_perfect_crystal": [{"form": "interstitial", "r²SCAN": {"nearest_site_of_the_clean_cell_A": 1.58, "guest_to_neighbours_A": {"Mo": [1.98, 1.98, 2.2, 2.2, 2.21, 2.21]}, "guest_Voronoi_volume_A3": 9.6, "largest_move_of_the_host_A": 0.41, "guest_Bader_charge_e": -1.09}}, {"form": "in place of Mo", "r²SCAN": {"site_without_the_guest": {"neighbours": "14 Mo at a mean 2.91 Å", "Voronoi_volume_A3": 15.6}, "guest_off_that_site_A": 0.5, "guest_to_neighbours_A": {"Mo": [2.45, 2.45, 2.45, 2.46, 2.62, 3.02, 3.02, 3.03, 3.03]}, "guest_Voronoi_volume_A3": 14.9, "largest_move_of_the_host_A": 0.05, "guest_Bader_charge_e": -0.77, "above_the_lowest_eV": 0.35}}], "at_the_boundary": [{"form": "in place of Mo, 0.9 Å from the plane", "such_places_per_nm2": 2.25, "r²SCAN": {"site_without_the_guest": {"neighbours": "9 Mo at a mean 2.73 Å", "Voronoi_volume_A3": 15.8}, "guest_off_that_site_A": 0.97, "guest_to_neighbours_A": {"Mo": [2.31, 2.33, 2.38, 2.38, 2.4, 2.4, 2.43, 2.47, 2.67]}, "guest_Voronoi_volume_A3": 11.2, "largest_move_of_the_host_A": 0.96, "guest_Bader_charge_e": -1.04, "segregation_energy_eV": -3.21}}, {"form": "in place of Mo, 0.9 Å from the plane", "such_places_per_nm2": 2.25, "r²SCAN": {"site_without_the_guest": {"neighbours": "9 Mo at a mean 2.75 Å", "Voronoi_volume_A3": 16.4}, "guest_off_that_site_A": 1.17, "guest_to_neighbours_A": {"Mo": [2.32, 2.32, 2.39, 2.39, 2.39, 2.39, 2.43, 2.48, 2.67]}, "guest_Voronoi_volume_A3": 11.2, "largest_move_of_the_host_A": 1.07, "guest_Bader_charge_e": -1.04, "segregation_energy_eV": -3.19}}, {"form": "interstitial, 1.1 Å from the plane", "such_places_per_nm2": 2.25, "r²SCAN": {"nearest_site_of_the_clean_cell_A": 1.9, "guest_to_neighbours_A": {"Mo": [2.24, 2.24, 2.25, 2.25, 2.25, 2.32, 2.33, 2.53]}, "guest_Voronoi_volume_A3": 10.1, "largest_move_of_the_host_A": 0.35, "guest_Bader_charge_e": -1.13, "segregation_energy_eV": -3.18}}, {"form": "in place of Mo, 0.9 Å from the plane", "such_places_per_nm2": 1.13, "r²SCAN": {"site_without_the_guest": {"neighbours": "8 Mo at a mean 2.70 Å", "Voronoi_volume_A3": 16.4}, "guest_off_that_site_A": 1.46, "guest_to_neighbours_A": {"Mo": [2.32, 2.33, 2.37, 2.38, 2.4, 2.4, 2.43, 2.47, 2.67]}, "guest_Voronoi_volume_A3": 11.2, "largest_move_of_the_host_A": 1.27, "guest_Bader_charge_e": -1.05, "segregation_energy_eV": -3.17}}, {"form": "interstitial, 1.1 Å from the plane", "such_places_per_nm2": 2.25, "r²SCAN": {"nearest_site_of_the_clean_cell_A": 1.69, "guest_to_neighbours_A": {"Mo": [2.24, 2.24, 2.25, 2.25, 2.25, 2.32, 2.32, 2.53]}, "guest_Voronoi_volume_A3": 10.1, "largest_move_of_the_host_A": 0.68, "guest_Bader_charge_e": -1.13, "segregation_energy_eV": -3.15}}, {"form": "interstitial, 1.1 Å from the plane", "such_places_per_nm2": 2.25, "r²SCAN": {"nearest_site_of_the_clean_cell_A": 1.42, "guest_to_neighbours_A": {"Mo": [2.24, 2.25, 2.25, 2.25, 2.25, 2.32, 2.32, 2.53]}, "guest_Voronoi_volume_A3": 10.1, "largest_move_of_the_host_A": 1.03, "guest_Bader_charge_e": -1.13, "segregation_energy_eV": -3.14}}, {"form": "in place of Mo, 2.5 Å from the plane (the tightest site)", "such_places_per_nm2": 2.25, "r²SCAN": {"site_without_the_guest": {"neighbours": "13 Mo at a mean 2.85 Å", "Voronoi_volume_A3": 15.2}, "guest_off_that_site_A": 0.5, "guest_to_neighbours_A": {"Mo": [2.22, 2.22, 2.41, 2.54, 2.56, 2.57, 2.64, 2.74]}, "guest_Voronoi_volume_A3": 12.7, "largest_move_of_the_host_A": 0.96, "guest_Bader_charge_e": -0.89, "segregation_energy_eV": -1.02}}], "lowest_form": {"segregation_energy_eV": {"r²SCAN": -3.21, "PBEsol": -3.24, "RPBE": -3.0}, "agreement": "The methods agree on the sign. In r²SCAN, PBEsol and RPBE the boundary binds the guest. They span 0.24 eV, or 7% of the largest."}, "cohesion": {"method": "The cell is parted at the weakest cut that was found for the clean boundary (others may be as weak) by 13 Å of vacuum, with a dipole correction, and relaxed. The change in the work of separation is the guest's energy on the faces less that in its lowest form at the boundary (Rice and Wang's measure), so a positive one strengthens it and a negative one embrittles it. This is ideal brittle parting, with no plasticity, and it matters only as far as the guest gathers there. r²SCAN relaxed 3 of the potential's forms on the faces. Some places that would also draw an added Mo atom out of the perfect crystal aren't counted for an added guest.", "lab_check": "This sort passed its lab check, of the sign of a guest's effect on cohesion in metals. Most of those measurements are loose, and the size of the change is unchecked.", "with_the_guest_in_its_lowest_form_on_or_just_under_either_face": {"form": "added, in the outermost plane of a face", "r²SCAN": {"guest_to_neighbours_A": {"Mo": [2.24, 2.25, 2.26, 2.28, 2.34]}, "largest_move_of_the_host_A": 0.28, "guest_Bader_charge_e": -0.95, "change_in_work_function_eV": 0.15, "segregation_energy_eV": -3.0}, "change_in_work_of_separation_eV_per_guest": {"r²SCAN": 0.21, "PBEsol": 0.32, "RPBE": 0.31}, "at_this_coverage": {"r²SCAN": {"J_m2": 0.04, "percent_of_the_clean_work": 0.8}}, "agreement": "The methods agree on the sign. In r²SCAN, PBEsol and RPBE it raises the work of separation of the boundary. They span 0.11 eV, or 34% of the largest."}, "with_the_guest_left_where_that_cut_finds_it": {"form": "in place of Mo, 0.6 Å beneath the outermost plane of a face, though open to the vacuum", "r²SCAN": {"site_without_the_guest": {"neighbours": "5 Mo at a mean 2.63 Å"}, "guest_off_that_site_A": 0.63, "guest_to_neighbours_A": {"Mo": [2.23, 2.25, 2.27, 2.29, 2.34]}, "largest_move_of_the_host_A": 0.08, "guest_Bader_charge_e": -0.93, "change_in_work_function_eV": 0.09, "segregation_energy_eV": -2.95}, "change_in_work_of_separation_eV_per_guest": {"r²SCAN": 0.26, "PBEsol": 0.37, "RPBE": 0.37}, "at_this_coverage": {"r²SCAN": {"J_m2": 0.05, "percent_of_the_clean_work": 1.0}}, "agreement": "The methods agree on the sign. In r²SCAN, PBEsol and RPBE it raises the work of this parting, which isn't the easiest. They span 0.11 eV, or 30% of the largest."}}, "structure": {"about": "The lowest form at the boundary, relaxed in r²SCAN, in Å, from the guest outwards. The boundary is normal to z.", "cell": [[12.603, 0.0, 0.0], [0.0, 7.045, 0.0], [0.0, 0.0, 26.192]], "atoms": "B 0.00 0.00 0.00; Mo -1.50 0.99 -1.46; Mo 1.54 0.98 -1.45; Mo 2.01 0.66 1.08; Mo -1.51 -1.84 -0.14; Mo 1.54 -1.83 -0.14; Mo -2.06 0.66 1.04; Mo 0.00 -1.50 1.91; Mo 0.02 -1.14 -2.20; Mo 0.00 2.66 0.22; Mo -0.01 1.23 3.11; Mo 0.02 1.72 -3.51; Mo -3.11 -1.12 -2.12; Mo 3.15 -1.12 -2.11; Mo 3.18 -1.65 1.94; Mo -3.18 -1.65 1.93; Mo -1.59 -0.91 3.92; Mo 1.58 -0.92 3.93; Mo -1.58 3.26 2.40; Mo 1.57 3.27 2.41; Mo -3.10 3.07 -0.50; Mo 3.13 3.06 -0.48; Mo -1.56 -0.41 -4.24; Mo 1.61 -0.41 -4.23; Mo -1.55 -3.27 -2.77; Mo 1.60 -3.28 -2.76; Mo -3.19 1.19 3.30; Mo 3.18 1.20 3.32; Mo -4.63 1.02 -1.35; Mo -3.13 1.73 -3.49; Mo 4.80 0.74 1.17; Mo -4.70 -1.71 -0.11; Mo 4.72 1.02 -1.33; Mo 3.18 1.72 -3.47; Mo 4.73 -1.71 -0.10; Mo -4.88 0.73 1.14; Mo -0.01 -3.06 4.58; Mo 0.02 -2.53 -4.92; Mo -1.57 1.88 5.30; Mo 1.56 1.88 5.31; Mo -0.01 -0.24 6.01; Mo -4.73 3.24 2.42; Mo 4.73 3.25 2.43; Mo 4.73 -0.96 3.99; Mo -4.75 -0.95 3.98; Mo -4.70 -0.41 -4.18; Mo 1.60 2.43 -5.62; Mo -3.12 -2.51 -4.89; Mo 4.75 -0.40 -4.16; Mo -1.55 2.43 -5.64; Mo -4.71 -3.25 -2.73; Mo 3.17 -2.51 -4.88; Mo 0.03 0.33 -6.34; Mo 4.75 -3.25 -2.71; Mo 3.14 -3.07 4.64; Mo -3.16 -3.08 4.63; Mo -6.28 -1.10 -2.10; Mo 6.30 -1.65 1.95; Mo -3.16 -0.25 6.06; Mo 3.14 -0.26 6.07; Mo -6.29 3.07 -0.45; Mo -3.12 0.33 -6.33; Mo 3.18 0.33 -6.31; Mo 6.29 1.18 3.34; Mo -1.58 -2.37 6.72; Mo 1.57 -2.37 6.73; Mo -6.28 1.73 -3.44; Mo 4.72 1.87 5.37; Mo -4.73 1.87 5.36; Mo 1.60 -1.77 -7.02; Mo -1.55 -1.77 -7.04; Mo -4.70 2.43 -5.57; Mo 4.75 2.43 -5.56; Mo 0.00 2.56 7.42; Mo -1.58 0.45 8.15; Mo 1.57 0.45 8.16; Mo -6.28 -2.51 -4.87; Mo 0.02 3.14 -7.76; Mo 6.29 -3.08 4.65; Mo -3.16 2.55 7.46; Mo 3.14 2.55 7.48; Mo 4.72 -2.38 6.77; Mo -4.74 -2.38 6.76; Mo -4.70 -1.77 -6.98; Mo 4.75 -1.76 -6.96; Mo 1.60 1.08 -8.46; Mo -1.55 1.08 -8.49; Mo 6.29 -0.27 6.10; Mo -6.27 0.34 -6.28; Mo -3.12 3.14 -7.73; Mo 3.17 3.15 -7.71; Mo -0.01 -1.66 8.81; Mo 0.04 -1.05 -9.14; Mo -4.73 0.44 8.19; Mo 4.72 0.44 8.20; Mo -3.16 -1.67 8.84; Mo 3.14 -1.67 8.87; Mo 3.20 -1.05 -9.10; Mo -3.14 -1.05 -9.12; Mo -4.70 1.07 -8.43; Mo 4.75 1.07 -8.41; Mo 6.29 2.55 7.50; Mo -1.58 3.23 9.55; Mo 1.57 3.23 9.57; Mo -0.01 1.14 10.27; Mo -6.27 3.14 -7.69; Mo 1.65 -3.17 -9.79; Mo -1.56 -3.15 -9.88; Mo -3.16 1.14 10.30; Mo 3.14 1.14 10.32; Mo 0.00 1.88 -10.76; Mo 6.29 -1.67 8.90; Mo -1.57 -0.99 10.92; Mo -6.28 -1.05 -9.07; Mo 1.55 -0.98 10.94; Mo -4.75 3.23 9.59; Mo 4.72 3.23 9.61; Mo 4.76 -3.19 -9.68; Mo -4.71 -3.18 -9.71; Mo 1.63 -0.37 -11.13; Mo -1.57 -0.40 -11.16; Mo 3.15 1.82 -10.69; Mo -3.09 1.85 -10.73; Mo -0.01 -3.14 11.53; Mo -4.72 -0.99 10.97; Mo 4.71 -0.99 10.98; Mo -4.74 -0.37 -11.13; Mo 4.76 -0.33 -11.12; Mo 6.29 1.15 10.35; Mo -3.14 -3.13 11.56; Mo 3.09 -3.12 11.64; Mo -6.25 1.79 -10.66; Mo 1.12 -2.79 -12.30; Mo -1.60 1.79 12.52; Mo 1.60 1.82 12.55; Mo -1.44 -2.79 -12.46; Mo 3.62 -2.79 -12.04; Mo -0.01 -0.33 12.98; Mo -3.93 -2.88 -12.17; Mo -3.12 -0.37 12.98; Mo 3.12 -0.37 12.99; Mo -4.77 1.85 12.59; Mo 4.74 1.88 12.62; Mo 6.19 -2.79 -11.88; Mo -6.30 -3.11 11.74; Mo -6.29 -0.40 13.01"}, "run_times": ["relaxations with the learned potential PET-MAD, which propose the guest's sites, 3 runs (128 to 146 atoms): 59 to 475 s each on 16 vCPUs (AMD EPYC, Intel Xeon).", "r²SCAN relaxation, 17 runs (128 to 147 atoms): 170 to 1,733 s each on 8 vCPUs (AMD EPYC, Intel Xeon).", "r²SCAN single point, with a search for lower electronic states, in the DFT code (128 atoms): 340 s on 16 vCPUs (AMD EPYC).", "r²SCAN single point, with a search for lower electronic states, in the DFT code, 2 runs (129 to 146 atoms): 31 to 79 s each on one H100.", "r²SCAN single point, with a search for lower electronic states, in the DFT code, 11 runs (128 to 147 atoms): 36 to 74 s each on one H200.", "PBEsol stresses of the perfect crystal, for its lattice, in the DFT code (1 atoms): 5 s on 16 vCPUs (AMD EPYC).", "PBEsol single point, with a search for lower electronic states, in the DFT code, 6 runs (129 to 147 atoms): 21 to 41 s each on one H200.", "PBEsol single point, with a search for lower electronic states, in the DFT code (128 atoms): 144 s on 16 vCPUs (AMD EPYC).", "RPBE stresses of the perfect crystal, for its lattice, in the DFT code (1 atoms): 4 s on 16 vCPUs (AMD EPYC).", "RPBE single point, with a search for lower electronic states, in the DFT code (129 atoms): 24 s on one H100.", "RPBE single point, with a search for lower electronic states, in the DFT code (128 atoms): 100 s on 16 vCPUs (AMD EPYC).", "RPBE single point, with a search for lower electronic states, in the DFT code, 5 runs (146 to 147 atoms): 20 to 31 s each on one H200.", "r²SCAN relaxation, 2 runs (146 atoms): 13 to 18 s each on one H200.", "r²SCAN relaxation, 3 runs (146 to 147 atoms): 396 to 408 s each on 16 vCPUs (AMD EPYC)."]}